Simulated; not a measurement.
{"formula": "V2Te", "space_group": "P4/nmm", "property": "Bader charges", "method": {"name": "r²SCAN+rVV10, with Bader's analysis of the density", "program": "our DFT code", "known_error": "In our tests on over 100 crystals, our DFT code's and VASP's mean charges of an element differed by 0.01 e in the median, and by about 0.3 e at most, in perchlorates, where our DFT code's match a calculation with all the electrons."}, "notes": ["A Bader charge is not an oxidation state: in a salt it's usually smaller, and in an alloy it also counts how the atoms share the space.", "Our own script averages the atoms' charges, and gives any maximum of the density on a bond between two like atoms of a non-metal or metalloid to those atoms.", "Electrons between the atoms, as in an electride, count as an atom's unless the density has a maximum there.", "The values leave out spin–orbit coupling.", "The remaining notes are on the crystal's structure and ground state.", "r²SCAN+rVV10 can give a metal moments that are too large, or that the real one lacks, and can choose the wrong order."], "caution": "The crystal's structure or ground state is in some doubt; see the notes after the results.", "structure": {"origin_choice": 2, "cell": {"a": 3.237, "c": 10.495}, "sites": [["V", "2c", 0.25, 0.25, 0.0676], ["V", "2c", 0.25, 0.25, 0.8073], ["Te", "2c", 0.25, 0.25, 0.3388]], "relaxed_in": "r²SCAN+rVV10", "starting_structure": "a guess, made by putting other elements into a structure that a learned potential had relaxed, and scaling its cell"}, "values": {"mean_charges_e": {"V": 0.32, "Te": -0.64}, "mean_basin_volumes_Å3": {"V": 13.0, "Te": 28.9}}, "ground_state": {"method": "r²SCAN+rVV10", "program": "our DFT code", "energy_above_hull_meV_per_atom": 221, "magnetic_order": "antiferromagnetic", "kind_of_order_is_decided_in_this_method": false}, "notes_on_the_results": {"notes": ["The remaining notes are on the crystal's structure and ground state.", "The magnetic order is undecided, since the lowest states are too close to rank with confidence."]}, "run_times": {"this_property": ["Our DFT code, r²SCAN+rVV10 single point with Bader charges (12 atoms, 512 k-points, spin-polarised): 37 s on 16 vCPUs (AMD EPYC)."]}}